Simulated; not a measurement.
{"formula": "La5InSe8", "space_group": "I-4", "property": "Bader charges", "method": {"name": "r²SCAN+rVV10, with Bader's analysis of the density", "program": "our DFT code", "known_error": "In our tests on over 100 crystals, our DFT code's and VASP's mean charges of an element differed by 0.01 e in the median, and by about 0.3 e at most, in perchlorates, where our DFT code's match a calculation with all the electrons."}, "notes": ["A Bader charge is not an oxidation state: in a salt it's usually smaller, and in an alloy it also counts how the atoms share the space.", "Our own script averages the atoms' charges, and gives any maximum of the density on a bond between two like atoms of a non-metal or metalloid to those atoms."], "caution": "The crystal's structure or ground state is in some doubt; see the notes after the results.", "structure": {"cell": {"a": 9.14, "c": 9.047}, "sites": [["La", "2a", 0, 0, 0], ["La", "8g", 0.1323, 0.248, 0.6203], ["In", "2c", 0, 0.5, 0.25], ["Se", "8g", 0.075, 0.3196, 0.9396], ["Se", "8g", 0.0769, 0.1666, 0.2998]], "relaxed_in": "r²SCAN+rVV10", "starting_structure": "a guess, made by putting other elements into another crystal's structure, and relaxing or resizing it with learned potentials"}, "values": {"mean_charges_e": {"La": 1.82, "In": 0.61, "Se": -1.22}, "mean_basin_volumes_Å3": {"La": 21.5, "In": 24.7, "Se": 30.7}}, "ground_state": {"method": "r²SCAN+rVV10", "program": "our DFT code", "energy_above_hull_meV_per_atom": 16, "magnetic_order": "none"}, "notes_on_the_results": {"notes": ["The remaining notes are on the crystal's structure and ground state.", "At its size, the gap in r²SCAN+rVV10 is typically 20 to 40% too narrow, by our tests, and can be under half the real one."]}, "run_times": {"this_property": ["Our DFT code, r²SCAN+rVV10 single point with Bader charges (14 atoms, 96 k-points): 57 s on 4 vCPUs (AMD EPYC)."]}}